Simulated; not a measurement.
{"series": "S at the Σ7 (321)[-111] symmetric tilt boundary of fcc metals", "what_changes": "the host", "about": "These values are gathered from the members' own records, and the series may have further members that aren't given here. A pair of members is compared in the methods that have both. The methods disagree on it if two put it in opposite orders, each by more than any stated margin, and it's otherwise too close to tell if one is within that margin. Signs are counted likewise. A percentage is null where the mean size is within the margin. Agreement between methods doesn't show that they're right.", "quantities": [{"quantity": "segregation energy, in eV: the guest's lowest form at the boundary less its lowest in the bulk, so negative where it's bound", "methods_and_checks": ["r²SCAN relaxations, from a learned potential's search, with the other methods as single points on those structures, scaled to their own lattices. They're at 0 K, with one guest in a small periodic cell. In our tests on 14 cases in metals, twice the area moved the lowest segregation energy by 0.04 eV on average (6% of the mean size, and at most 0.20 eV), and the change in the work of separation by 0.05 eV on average (5% of the mean size, and at most 0.39 eV). Harder searches on other potentials found a form over 0.05 eV lower, in the bulk or at the boundary, in none of 40 random cases, and on the faces in 1 of 40. This sort missed its lab check, of segregation energies in metals. Differences between guests' enthalpies in one metal were off by 0.43 eV, or 139% of their measured size. The median of three of our higher-energy boundaries stood for a polycrystal. Ours is the lowest site's energy at 0 K, while a measurement is made hot, and averages over many sites."], "members": [{"member": "Cu", "r²SCAN": -1.09, "PBEsol": -1.02, "RPBE": -0.91}, {"member": "Rh", "r²SCAN": -1.55, "PBEsol": -1.66, "RPBE": -1.42}, {"member": "Ir", "r²SCAN": -2.04, "PBEsol": -2.03, "RPBE": -1.82}], "agreement": {"margin": 0.05, "all methods": {"on_each_member's_sign": {"agree": 3, "disagree": 0}, "on_each_pair's_order": {"agree": 3, "disagree": 0}}, "PBEsol against r²SCAN": {"on_each_member's_sign": {"agree": 3, "disagree": 0}, "on_each_pair's_order": {"agree": 3, "disagree": 0}, "mean_difference": -0.01, "mean_absolute_difference_as_percent_of_the_mean_size": 4.1, "mean_absolute_difference_in_changes_between_members_as_percent_of_their_mean_size": 18.9}, "RPBE against r²SCAN": {"on_each_member's_sign": {"agree": 3, "disagree": 0}, "on_each_pair's_order": {"agree": 3, "disagree": 0}, "mean_difference": 0.177, "mean_absolute_difference_as_percent_of_the_mean_size": 11.3, "mean_absolute_difference_in_changes_between_members_as_percent_of_their_mean_size": 9.5}}}, {"quantity": "change in the ideal work of separation, in eV for each guest, when the boundary is parted into two free faces, with the guest in its lowest form on or just under either face", "methods_and_checks": ["r²SCAN relaxations, from a learned potential's search, with the other methods as single points on those structures, scaled to their own lattices. They're at 0 K, with one guest in a small periodic cell. In our tests on 14 cases in metals, twice the area moved the lowest segregation energy by 0.04 eV on average (6% of the mean size, and at most 0.20 eV), and the change in the work of separation by 0.05 eV on average (5% of the mean size, and at most 0.39 eV). Harder searches on other potentials found a form over 0.05 eV lower, in the bulk or at the boundary, in none of 40 random cases, and on the faces in 1 of 40. This sort passed its lab check, of the sign of a guest's effect on cohesion in metals. Most of those measurements are loose, and the size of the change is unchecked."], "members": [{"member": "Cu", "r²SCAN": -1.47, "PBEsol": -1.35, "RPBE": -1.26}, {"member": "Rh", "note": "A form on the faces that relaxed about 0.2 eV lower isn't counted, since in it the guest and another defect lie apart. In r²SCAN, on the faces, the cell without the guest is magnetic, which may be an artefact.", "r²SCAN": -1.97, "PBEsol": -1.91, "RPBE": -1.94}, {"member": "Ir", "r²SCAN": -3.1, "PBEsol": -2.91, "RPBE": -2.97}], "agreement": {"margin": 0.05, "all methods": {"on_each_member's_sign": {"agree": 3, "disagree": 0}, "on_each_pair's_order": {"agree": 3, "disagree": 0}}, "PBEsol against r²SCAN": {"on_each_member's_sign": {"agree": 3, "disagree": 0}, "on_each_pair's_order": {"agree": 3, "disagree": 0}, "mean_difference": 0.123, "mean_absolute_difference_as_percent_of_the_mean_size": 5.7, "mean_absolute_difference_in_changes_between_members_as_percent_of_their_mean_size": 8.0}, "RPBE against r²SCAN": {"on_each_member's_sign": {"agree": 3, "disagree": 0}, "on_each_pair's_order": {"agree": 3, "disagree": 0}, "mean_difference": 0.123, "mean_absolute_difference_as_percent_of_the_mean_size": 5.7, "mean_absolute_difference_in_changes_between_members_as_percent_of_their_mean_size": 11.0}}}]}